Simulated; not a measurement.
{"property": "ideal compressive strength", "host": "ZrN", "host_structure": "rock-salt", "load": "compression along [1 0 0]", "series": ["Ideal strengths of rock-salt ZrN", "The ideal strength of rock-salt crystals in compression along [1 0 0]"], "definition": "The crystal is shortened along [1 0 0], which is z, with its atoms and the other five stresses relaxed. The stress and strain along z count as positive in compression. The x axis is along [0 1 0]. The ideal strength is the first peak of the true stress against the engineering strain, along a path that keeps the cell's periodicity and the symmetry that the load leaves. It is an upper bound for a crystal with no defects, and real ones usually fail far below it.", "method": "r²SCAN, PBEsol and RPBE each relaxed the crystal and followed its own path, in VASP 6.6.1 (a patched build), in a cell of 2 atoms with 5,832 k-points and Methfessel–Paxton smearing of 0.2 eV. All values are from plane waves to 600 eV and the PAW datasets Zr_sv_GW and N_GW_new. Stresses were corrected for the basis's Pulay stress. An optimiser of ours relaxed whatever the load's symmetry leaves free, until what was left should change the stress by about 1% or 0.02 GPa, though a point, even the peak, can be some 6% high where the crystal is about to give way. The highest point was then nudged, within that symmetry, and relaxed again more tightly. A fall of under 2% or 0.12 GPa isn't counted as a peak. The peak is the highest calculated point, so its strain can be off by half a step, and its stress can be about 2% low. The runs had no spin, and at the highest stress a start from parallel moments found no lower state. r²SCAN's path was tested near its highest stress, and further back if it was unstable there. The test took the phonons by finite displacements (Phonopy), at the 16 wavevectors of a supercell of 32 atoms with 216 k-points, and long waves in every direction from the elastic constants under that stress. It misses instabilities at other wavevectors, and any that has healed by that strain. Wavevectors are in the conventional cell's reciprocal vectors. A long wave's stiffness isn't given where a phonon at Γ is imaginary. There is no spin–orbit coupling, zero-point motion or temperature.", "known_errors": "Values of this sort haven't been checked against measurements. In a sample of cases, a finer k-mesh with less smearing moved most peaks by under 1%, but several metals' by up to 7%. Where a curve pauses, the mesh can also decide whether that pause counts as the first peak, and so change the value severalfold. Single points in a second code, our DFT code, on the same structures gave most peak stresses within 2%, and all over 1 GPa within 6%. A metal's first slope is less certain than its peak. ", "peak_stress_GPa": {"r2SCAN": 359.6, "PBEsol": 358.2, "RPBE": 313.9}, "agreement": "The methods span 45.7 GPa, or 13% of their mean size.", "strain_at_the_peak_percent": {"r2SCAN": 23.5, "PBEsol": 24.0, "RPBE": 22.8}, "how_the_path_ends": {"r2SCAN, PBEsol and RPBE": "The stress passes through a smooth peak."}, "earlier_instability": "In r²SCAN the path becomes unstable at about 12.1% strain and 124.8 GPa, which is 35% of its highest stress, by a soft phonon at q = (0, 0.5, -0.5). Beyond that the crystal would leave this path. It may fail there, or turn into a less symmetric form that carries more, which wasn't followed.", "peak_stress_over_modulus_under_this_load_r2SCAN": 0.725, "unstrained_crystal": {"space_group": "Fm-3m (225)", "conventional_cell_to_which_the_indices_refer": {"r2SCAN": {"a_ang": 4.586}, "PBEsol": {"a_ang": 4.553}, "RPBE": {"a_ang": 4.619}}, "modulus_under_this_load_from_the_elastic_constants_r2SCAN_GPa": 496, "the_same_from_a_parabola_through_the_path's_first_three_points_r2SCAN_GPa": 491, "structure_r2SCAN": {"cell_ang": [[2.293, 2.293, 0.0], [0.0, 2.293, 2.293], [2.293, 0.0, 2.293]], "atoms_ang": ["Zr 0.000 0.000 0.000", "N 2.293 2.293 2.293"]}}, "path_r2SCAN": {"columns": ["strain_percent", "stress_GPa", "energy_meV_per_atom", "volume_change_percent", "strain_along_x_percent", "strain_along_y_percent", "the_Zr–N_bond_that_stretches_most_ang"], "rows": ["0.0 | 0.0 | 0.0 | 0.0 | 0.0 | 0.0 | 2.293", "0.8 | 4.15 | 1.3 | -0.5 | 0.1 | 0.1 | 2.296", "2.0 | 11.2 | 8.2 | -1.3 | 0.4 | 0.4 | 2.302", "4.0 | 25.5 | 35.7 | -2.5 | 0.8 | 0.8 | 2.311", "6.0 | 43.6 | 88.3 | -3.8 | 1.2 | 1.2 | 2.32", "8.0 | 65.4 | 172.1 | -5.0 | 1.6 | 1.6 | 2.33", "10.0 | 91.4 | 293.9 | -6.1 | 2.2 | 2.2 | 2.343", "12.0 | 123.3 | 462.9 | -7.1 | 2.7 | 2.7 | 2.356", "14.0 | 161.3 | 689.4 | -8.4 | 3.2 | 3.2 | 2.367", "16.0 | 204.9 | 983.6 | -9.3 | 3.9 | 3.9 | 2.382", "18.0 | 254.3 | 1359.2 | -9.9 | 4.8 | 4.8 | 2.403", "20.0 | 307.4 | 1827.6 | -10.5 | 5.8 | 5.8 | 2.426", "22.0 | 353.9 | 2391.2 | -10.4 | 7.2 | 7.2 | 2.458", "23.0 | 358.5 | 2703.1 | -8.6 | 9.0 | 9.0 | 2.499", "23.5 | 359.6 | 2864.9 | -7.7 | 9.8 | 9.8 | 2.518", "24.0 | 357.8 | 3029.5 | -6.7 | 10.8 | 10.8 | 2.541", "24.7 | 356.9 | 3262.7 | -5.6 | 12.0 | 12.0 | 2.567", "25.0 | 344.4 | 3363.4 | -3.2 | 13.6 | 13.6 | 2.605"]}, "tests_of_stability_r2SCAN": {"columns": ["strain_percent", "lowest_phonon", "stiffness_of_the_softest_long_wave_GPa"], "rows": ["8.0 | 3.51 THz at q = (0, 0.5, -0.5) | 84.8", "12.0 | 0.97 THz at q = (0, 0.5, -0.5) | 37.7", "14.0 | 6.05i THz at q = (0, 1, 0) | 0.8", "22.0 | 27.65i THz at q = (0, 0.5, -0.5) | –"]}, "path_PBEsol_strain_percent_and_stress_GPa": "0.0 -0.01; 0.8 4.43; 2.0 12.0; 4.0 27.3; 6.0 46.4; 8.0 69.5; 10.0 97.2; 12.0 130.7; 14.0 170.5; 16.0 215.8; 18.0 265.9; 20.0 317.4; 22.0 356.8; 24.0 358.2; 26.0 346.0", "path_RPBE_strain_percent_and_stress_GPa": "0.0 0.0; 0.8 3.72; 2.0 10.1; 4.0 23.0; 6.0 39.4; 8.0 59.1; 10.0 82.9; 12.0 112.0; 14.0 146.6; 16.0 185.8; 18.0 229.8; 20.0 276.4; 22.0 308.9; 22.8 313.9; 24.0 312.7; 24.5 304.1", "at_the_highest_stress_r2SCAN": {"space_group": "I4/mmm (139)", "stresses_xx_yy_zz_yz_xz_xy_GPa_tension_positive": [0.17, 0.17, -359.6, 0.0, 0.0, 0.0], "bonds_in_the_cell_with_their_lengths_unstrained_and_here_ang": ["4 Zr–N: 2.29 to 2.52", "2 Zr–N: 2.29 to 1.75"], "structure": {"cell_ang": [[2.518, 2.518, 0.0], [0.0, 2.518, 1.754], [2.518, 0.0, 1.754]], "atoms_ang": ["Zr 0.000 0.000 0.000", "N 2.518 2.518 1.754"]}}, "run_times": ["r²SCAN relaxation of the crystal, in VASP (2 atoms): 193 s on 16 vCPUs (AMD EPYC).", "r²SCAN relaxations along the path, in VASP (2 atoms): 902 s on 16 vCPUs (AMD EPYC).", "r²SCAN single point at the peak, and a trial of moments, in VASP (2 atoms): 79 s on 16 vCPUs (AMD EPYC).", "r²SCAN phonons and stiffness of the unstrained crystal, in VASP (32 atoms): 1,596 s on 32 vCPUs (AMD EPYC).", "r²SCAN phonons and stiffness of the strained crystal, in VASP, 4 runs (32 atoms): 1,208 to 1,844 s each on 32 vCPUs (AMD EPYC, Intel Xeon).", "PBEsol relaxation of the crystal, in VASP (2 atoms): 30 s on 16 vCPUs (AMD EPYC).", "PBEsol relaxations along the path, in VASP (2 atoms): 308 s on 16 vCPUs (Intel Xeon).", "RPBE relaxation of the crystal, in VASP (2 atoms): 33 s on 16 vCPUs (AMD EPYC).", "RPBE relaxations along the path, in VASP (2 atoms): 400 s on 16 vCPUs (Intel Xeon)."]}